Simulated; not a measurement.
{"material": "Pbca HfO₂(010) on P6₃mc AlN(11-20)", "family": "junctions of semiconductors and insulators", "design": {"substrate": "AlN", "film": "HfO2 Pbca", "fit": 1}, "method": "One abrupt interface between two stoichiometric slabs in vacuum, at 0 K, with the film strained to the substrate. Indices are on the axes of each space group's standard setting. Each crystal was relaxed beforehand in r²SCAN+rVV10 in VASP. The learned potential PET-MAD ranked its faces and endings, and with D3 chose the arrangement, and but for magnetic metals and some other magnets set the film's thinning and inner displacements and each slab's far face, which DFT holds as they are. r²SCAN+rVV10 in our DFT code (PAW, 480 eV, dipole correction) relaxed up to 6 Å on each side of the interface, and the same atoms of each slab alone, for up to three pairs of endings. The values are those of the pair with the highest work of separation less the cost of its two cuts, which is the potential's less what the bare slabs gain in DFT. Band edges are those of the unstrained bulk crystals in HSE06, plus any spin–orbit shift from r²SCAN in VASP, lined up by the atoms' potentials in each slab's middle, and followed to the interface along any field there.", "check_against_measurements": {"summary": "The valence offsets were compared with published measurements on 103 pairs, whatever face was measured, and the conduction offsets on 40, many of them derived from measured gaps. They were 0.91 and 0.93 eV off (root mean square). Half of the valence offsets were within 0.38 eV, but 19 missed by over 1 eV, and the worst by 3.9 eV. Sorted afterwards, those with a face that is said to be made neutral by a partly filled plane, or with a warning of a field, did no better than predicting no change, and those with a gap of over 6 eV were about 1.2 eV off. The work and the dipole are unchecked. About a fifth of the library was added after this comparison: most of its magnets, ordered alloys and semimetals, every crystal of over 24 atoms, and those with Pr, Nd or a noble gas.", "properties": {"valence offset": {"bar": "missed, with a mean error in a change of 0.92 eV, against a bar of 0.35 and 1.76 for predicting no change", "least_change_taken_as_resolved": "0.95 eV"}, "conduction offset": {"bar": "missed, with a mean error in a change of 0.70 eV, against a bar of 0.35 and 1.42 for predicting no change", "least_change_taken_as_resolved": "0.95 eV"}}}, "warnings": ["Nothing tests how far the two crystals would react in time, or whether this interface could be grown. Other faces, endings or oxygen contents can give very different values."], "substrate": {"formula": "AlN", "space_group": "P6_3mc", "lattice_lengths_A": [3.102, 3.102, 4.972], "face": "(11-20)", "cells_in_the_ending": 1, "outer_planes_before_relaxing": "Al₂N₂, Al₂N₂ at 1.6 Å", "on_the_relaxed_bare_face": "each element's outermost atom lies at a depth of 0.0 Å for N and 0.2 Å for Al", "hse06_gap_eV": 5.64, "r2scan_rvv10_gap_without_spin_orbit_coupling_eV": 4.88, "spin_orbit_coupling_included": false, "bare_ionisation_energy_eV": 6.85, "bare_electron_affinity_eV": 1.2}, "film": {"formula": "HfO2", "space_group": "Pbca", "lattice_lengths_A": [5.037, 9.968, 5.214], "face": "(010)", "cells_in_the_ending": 1, "outer_planes_before_relaxing": "O₂, Hf₂ at 0.9 Å, O₂ at 1.8 Å, O₂ at 2.3 Å", "on_the_relaxed_bare_face": "each element's outermost atom lies at a depth of 0.0 Å for O and 1.0 Å for Hf", "note": "The lattice lengths are the unstrained crystal's, and the bare levels the strained film's.", "hse06_gap_eV": 6.01, "r2scan_rvv10_gap_without_spin_orbit_coupling_eV": 4.88, "spin_orbit_coupling_included": true, "bare_ionisation_energy_eV": 8.54, "bare_electron_affinity_eV": 2.53}, "fit": "1 cell of HfO₂(010) on 1 of AlN(11-20), with [100] along [0001], in 26.7 Å² and 96 atoms; the film is strained by +3.0% and −1.3% in the plane and −0.9% along its normal", "values": {"valence_offset_eV": -0.97, "conduction_offset_eV": -0.61, "work_of_separation_J_per_m2": 4.76, "shortest_distance_across_A": 1.77, "interface_dipole_eV": 0.73, "alignment": "staggered (type II), with the lower conduction edge in HfO₂ and the higher valence edge in AlN"}, "standard_errors": {}, "definitions": {"valence_offset_eV": "The film's valence edge less the substrate's.", "conduction_offset_eV": "The film's conduction edge less the substrate's.", "work_of_separation_J_per_m2": "The energy to part the interface into two relaxed slabs, with the film still strained.", "shortest_distance_across_A": "The shortest distance between an atom of the substrate and one of the film.", "interface_dipole_eV": "How far joining raises the film's levels against the substrate's, from where a common vacuum level puts them."}, "search": ["the learned potential PET-MAD, with D3's dispersion, relaxed 32 placings, and has a work of separation of 4.73 J/m² for this one", "AlN ends, before relaxing and in one cell of its face, in Al₂N₂, Al₂N₂ at 1.6 Å", "HfO₂ ends, before relaxing and in one cell of its face, in O₂, Hf₂ at 0.9 Å, O₂ at 1.8 Å, O₂ at 2.3 Å"], "other_endings": [], "bonding": "shortest distance across 1.77 Å (O–Al, the film's atom first); contacts within 1.17 times their covalent radii and 0.7 Å of both atoms' shortest: O–Al 7.5 per nm² at 1.77 Å, Hf–N 7.5 per nm² at 2.18 Å", "structure": {"cell_A": [[4.972, 0.0, 0.0], [0.0, 5.372, 0.0], [0.0, 0.0, 50.4]], "symbols": "Al Al N N Al Al N N Al Al N N Al Al N N Al Al N N Al Al N N Al Al N N Al Al N N Al Al N N Al Al N N Al Al N N Al Al N N O O Hf Hf O O O O Hf Hf O O O O Hf Hf O O O O Hf Hf O O O O Hf Hf O O O O Hf Hf O O O O Hf Hf O O O O Hf Hf O O", "substrate_atoms": 48, "positions_from_the_learned_potential_A": [[4.87, 0.73, 6.82], [2.38, 4.64, 6.82], [3.11, 0.9, 6.65], [0.62, 4.48, 6.65], [0.0, 3.57, 8.13], [2.49, 1.8, 8.13], [3.08, 3.58, 8.17], [0.59, 1.79, 8.17], [4.96, 0.89, 9.74], [2.48, 4.48, 9.74], [3.06, 0.91, 9.72], [0.58, 4.47, 9.72], [4.96, 3.58, 11.28], [2.48, 1.79, 11.28], [3.07, 3.58, 11.28], [0.58, 1.79, 11.28], [4.96, 0.9, 12.83], [2.48, 4.48, 12.83], [3.07, 0.9, 12.83], [0.58, 4.48, 12.83], [4.96, 3.58, 14.38], [2.48, 1.79, 14.38], [3.07, 3.58, 14.38], [0.58, 1.79, 14.38], [4.96, 0.9, 15.93], [2.48, 4.48, 15.93], [3.07, 0.9, 15.93], [0.58, 4.48, 15.93], [4.96, 3.58, 17.48], [2.48, 1.79, 17.48], [3.07, 3.58, 17.48], [0.58, 1.79, 17.48], [4.96, 0.9, 19.03], [2.48, 4.48, 19.03], [3.07, 0.89, 19.02], [0.58, 4.48, 19.02], [4.96, 3.58, 20.56], [2.48, 1.79, 20.56], [3.07, 3.58, 20.58], [0.58, 1.79, 20.58], [4.97, 0.9, 22.15], [2.48, 4.47, 22.15], [3.07, 0.88, 22.09], [0.59, 4.49, 22.09], [4.96, 3.6, 23.6], [2.47, 1.77, 23.6], [3.08, 3.54, 23.71], [0.59, 1.83, 23.71], [0.9, 2.17, 43.75], [3.38, 3.21, 43.75], [0.06, 3.67, 42.76], [2.55, 1.7, 42.76], [3.83, 0.13, 41.98], [1.35, 5.24, 41.98], [3.91, 2.68, 41.35], [1.42, 2.7, 41.35], [2.64, 4.28, 40.54], [0.15, 1.1, 40.54], [2.04, 0.67, 39.61], [4.53, 4.71, 39.61], [4.54, 2.0, 38.78], [2.06, 3.37, 38.78], [0.16, 3.83, 37.85], [2.65, 1.54, 37.85], [1.37, 0.07, 36.96], [3.85, 5.3, 36.96], [1.39, 2.62, 36.48], [3.87, 2.75, 36.48], [2.59, 4.23, 35.59], [0.11, 1.14, 35.59], [3.18, 0.68, 34.67], [0.7, 4.69, 34.67], [0.7, 2.01, 33.84], [3.18, 3.37, 33.84], [0.11, 3.83, 32.92], [2.59, 1.54, 32.92], [3.87, 0.07, 32.02], [1.39, 5.31, 32.02], [3.85, 2.62, 31.54], [1.37, 2.76, 31.54], [2.65, 4.23, 30.65], [0.16, 1.14, 30.65], [2.06, 0.68, 29.72], [4.55, 4.69, 29.72], [4.55, 2.01, 28.89], [2.06, 3.36, 28.89], [0.17, 3.83, 27.97], [2.66, 1.54, 27.97], [1.38, 0.06, 27.11], [3.87, 5.31, 27.11], [1.39, 2.59, 26.57], [3.88, 2.78, 26.57], [2.58, 4.26, 25.71], [0.09, 1.11, 25.71], [3.09, 0.77, 24.93], [0.61, 4.6, 24.92]], "relaxed_positions_A": [[4.87, 0.73, 6.82], [2.38, 4.64, 6.82], [3.11, 0.9, 6.65], [0.62, 4.48, 6.65], [0.0, 3.57, 8.13], [2.49, 1.8, 8.13], [3.08, 3.58, 8.17], [0.59, 1.79, 8.17], [4.96, 0.89, 9.74], [2.48, 4.48, 9.74], [3.06, 0.91, 9.72], [0.58, 4.47, 9.72], [4.96, 3.58, 11.28], [2.48, 1.79, 11.28], [3.07, 3.58, 11.28], [0.58, 1.79, 11.28], [4.96, 0.9, 12.83], [2.48, 4.48, 12.83], [3.07, 0.9, 12.83], [0.58, 4.48, 12.83], [4.96, 3.58, 14.38], [2.48, 1.79, 14.38], [3.07, 3.58, 14.38], [0.58, 1.79, 14.38], [4.96, 0.9, 15.93], [2.48, 4.48, 15.93], [3.07, 0.9, 15.93], [0.58, 4.48, 15.93], [4.96, 3.58, 17.48], [2.48, 1.79, 17.48], [3.07, 3.58, 17.48], [0.58, 1.79, 17.48], [4.96, 0.9, 19.03], [2.48, 4.48, 19.03], [3.07, 0.89, 19.02], [0.58, 4.48, 19.02], [4.96, 3.58, 20.57], [2.48, 1.79, 20.57], [3.07, 3.58, 20.59], [0.58, 1.79, 20.59], [4.97, 0.91, 22.16], [2.48, 4.47, 22.16], [3.07, 0.88, 22.1], [0.58, 4.49, 22.1], [4.96, 3.6, 23.62], [2.47, 1.77, 23.62], [3.08, 3.54, 23.73], [0.59, 1.83, 23.73], [0.9, 2.17, 43.75], [3.38, 3.21, 43.75], [0.06, 3.67, 42.77], [2.55, 1.7, 42.76], [3.83, 0.13, 41.98], [1.35, 5.24, 41.98], [3.91, 2.68, 41.35], [1.42, 2.7, 41.35], [2.64, 4.28, 40.54], [0.15, 1.1, 40.54], [2.04, 0.67, 39.61], [4.53, 4.71, 39.61], [4.54, 2.0, 38.78], [2.06, 3.37, 38.78], [0.16, 3.83, 37.86], [2.65, 1.54, 37.86], [1.37, 0.07, 36.96], [3.85, 5.3, 36.97], [1.39, 2.62, 36.48], [3.87, 2.75, 36.48], [2.59, 4.23, 35.59], [0.11, 1.14, 35.59], [3.18, 0.68, 34.67], [0.7, 4.69, 34.67], [0.7, 2.01, 33.84], [3.18, 3.37, 33.84], [0.11, 3.83, 32.92], [2.59, 1.54, 32.92], [3.87, 0.07, 32.03], [1.39, 5.31, 32.03], [3.85, 2.62, 31.54], [1.37, 2.76, 31.54], [2.65, 4.23, 30.65], [0.16, 1.14, 30.65], [2.07, 0.69, 29.74], [4.55, 4.69, 29.74], [4.55, 2.01, 28.89], [2.07, 3.37, 28.89], [0.17, 3.83, 27.98], [2.65, 1.54, 27.98], [1.37, 0.06, 27.13], [3.86, 5.31, 27.13], [1.4, 2.59, 26.58], [3.88, 2.78, 26.58], [2.58, 4.26, 25.73], [0.09, 1.12, 25.73], [3.09, 0.77, 24.95], [0.6, 4.6, 24.95]], "largest_force_eV_per_A": 0.018}, "run_times": ["structure search with the learned potential PET-MAD and D3 (96 atoms): 176 s on 16 vCPUs (AMD EPYC).", "r²SCAN+rVV10 potentials and edges of a bulk crystal in our DFT code, 2 runs (4 to 24 atoms): 4 to 12 s each on 16 vCPUs (AMD EPYC, Intel Xeon).", "HSE06 band edges of a bulk crystal in our DFT code (4 atoms): 8 s on 16 vCPUs (Intel Xeon).", "HSE06 band edges of a bulk crystal in our DFT code (24 atoms): 25 s on 60 vCPUs (AMD EPYC).", "r²SCAN+rVV10 relaxation of a slab in our DFT code, 3 runs (48 to 96 atoms): 25 to 135 s each on 16 vCPUs (AMD EPYC).", "r²SCAN+rVV10 single point of a slab in our DFT code, 3 runs (48 to 96 atoms): 10 to 51 s each on 16 vCPUs (AMD EPYC)."]}